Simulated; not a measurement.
{"title": "Diffusion of Cu through Ti₂AlC, as an interstitial", "series": ["Cu in conducting carbides, between the sites", "Guests in Ti₂AlC, between the sites"], "method": "Plane-wave PAW DFT in our DFT code, in a neutral periodic cell of the ideal crystal, of fixed size, at 0 K, with no zero-point energy or spin–orbit coupling. The learned potential PET-OMat-S 1.0 proposed starting structures, and gives none of the values. r²SCAN relaxed them with quicker settings: a 2×2×2 k-mesh, a smearing of 0.2 eV, coarser grids, larger cores for a host's late metals, and plane waves that fade out around 390 eV. r²SCAN's energies are single points at those structures, on a 6×6×5 mesh (interpolated from a coarser one) with that cutoff at 450 eV and a search for lower electronic and magnetic states, and are extrapolated from a smearing of 0.1 eV to none. PBEsol, RPBE and optB86b-vdW gave single points on the coarse mesh, with spin only where r²SCAN has moments and with those structures stretched to each one's own lattice, and take r²SCAN's correction for the mesh. HSE06 did likewise at r²SCAN's lattice, for r²SCAN's lowest form and highest saddle alone, though a hybrid on so coarse a mesh is unreliable in a conductor.", "search": "The potential found 14 forms and tried 39 paths between them. r²SCAN then made 15 relaxations, screened the saddles that could matter by single points, and made 7 climbing-image elastic bands, from bent starts. No saddle's vibrations were calculated. The search lets the guest push out a host atom that stays near, but adds no other defect to the ideal crystal. This is diffusion through the perfect lattice, while in a real film grain boundaries are often much faster.", "definitions": "The migration barrier is the highest saddle of the lowest path found on which the guest can travel without end, over the defect's lowest form. The highest saddle over the guest's own element is the solution energy plus the barrier. The guest comes from face-centred cubic Cu. The host's formation energy takes its carbon from diamond. A relaxation volume is by how much the defect would swell the crystal at a fixed shape (which the bulk modulus also assumes), and directions are on the conventional cell's three axes.", "known_errors": "Interstitials' barriers in compounds haven't been checked against measurements. In tests, a final mesh 1.6 times as dense moved 9 barriers by 0.01 eV on average (0.4% of their size, and 0.03 eV at most), and 21 vacancies' formation energies by 0.03 eV on average (1.4% of their size, and 0.13 eV at most). Cells of twice the size moved 14 barriers by 0.09 eV on average (3.0% of their size, and 0.39 eV at most), and 12 vacancies' formation energies by 0.07 eV on average (2.3% of their size, and 0.29 eV at most). VASP in our DFT code's place moved 7 barriers by 0.01 eV on average (0.3% of their size, and 0.02 eV at most), and 4 vacancies' formation energies by 0.01 eV on average (0.3% of their size, and 0.02 eV at most). The search can miss a lower path or form. Of 53 routes that a test searched again, twice as hard and with other potentials, 4 ended with a saddle or a resting form over 0.1 eV lower, and 2 with one that much higher, by up to 23% of the barrier. ", "host": {"name": "Ti₂AlC", "structure": "layered MAX phase", "space_group": "P6_3/mmc (194)", "r²SCAN lattice constants, Å": [3.055, 3.055, 13.717], "r²SCAN bulk modulus, GPa": 147, "supercell": "128 sites, at least 12.22 Å from their images", "formation energy, eV per atom": {"r²SCAN": -0.83, "PBEsol": -0.77, "RPBE": -0.74, "optB86b-vdW": -0.77}, "r²SCAN mean Bader charges, e": {"Ti": 1.45, "Al": -0.82, "C": -2.07}}, "values": {"migration barrier, eV": {"r²SCAN": 0.64, "PBEsol": 0.63, "RPBE": 0.56, "optB86b-vdW": 0.6, "HSE06": 0.64}, "solution energy, eV": {"r²SCAN": 0.25, "PBEsol": 0.31, "RPBE": 0.35, "optB86b-vdW": 0.3}, "highest saddle over the guest's own element, eV": {"r²SCAN": 0.9, "PBEsol": 0.94, "RPBE": 0.91, "optB86b-vdW": 0.89}, "directions": "That barrier is for travel within the (0 0 1) plane or any equivalent.", "migration barrier in all three dimensions (an upper bound), eV": {"r²SCAN": 6.74, "PBEsol": 6.6, "RPBE": 6.45, "optB86b-vdW": 6.54}, "agreement": "r²SCAN, PBEsol, RPBE and optB86b-vdW put the migration barrier from 0.56 to 0.64 eV, a spread of 12% of r²SCAN's value."}, "rates": {"about": "Each is log₁₀ of a rate in s⁻¹, as ν exp(−E/kT) with that functional's energy. ν is 2.3 THz, the frequency in a sine-shaped well of the limiting hop's r²SCAN height, length and mass. That leaves out the entropy and the number of equivalent hops, which can add two or more decades, and an error of 0.1 eV is 0.75 decades at 400 °C.", "one interstitial's passages over the highest saddle": {"100 °C": {"r²SCAN": 3.7, "PBEsol": 3.9, "RPBE": 4.8, "optB86b-vdW": 4.3}, "400 °C": {"r²SCAN": 7.5, "PBEsol": 7.6, "RPBE": 8.2, "optB86b-vdW": 7.9}, "800 °C": {"r²SCAN": 9.3, "PBEsol": 9.4, "RPBE": 9.7, "optB86b-vdW": 9.6}}}, "the lowest form, in r²SCAN": {"form": "The guest lies off the sites, 1.76 Å from the nearest.", "guest's nearest atoms' distances, Å": {"Al": [2.23, 2.23, 2.23], "Ti": [2.85, 2.85, 2.85, 2.85, 2.85, 2.85]}, "guest's Bader charge, e": -2.4, "guest's Bader volume, Å³": 23.2, "guest's moment, μB": 0.0, "relaxation volume, Å³": 8.1, "atoms around the guest (x y z from it, Å)": "Al 0.00 -2.23 0.00; Al -1.92 1.14 0.00; Al 1.92 1.13 0.00; Ti -1.52 -0.88 -2.24; Ti 1.52 -0.88 -2.24; Ti -1.52 -0.88 2.24; Ti 1.52 -0.88 2.24; Ti 0.00 1.76 -2.24; Ti 0.00 1.76 2.24; C 0.00 0.00 -3.40; C 0.00 0.00 3.40"}, "the highest saddle, in r²SCAN": {"on a hop in which": "the guest moves 3.05 Å", "guest's nearest atoms' distances, Å": {"Al": [2.21, 2.49, 2.49], "Ti": [2.54, 2.54]}, "guest's moment, μB": 0.0, "relaxation volume, Å³": 9.0, "atoms around the guest (x y z from it, Å)": "Al 0.00 -2.21 0.00; Al 1.54 1.95 0.00; Al -1.54 1.95 0.00; Ti 0.00 1.06 -2.31; Ti 0.00 1.06 2.31; Al -3.06 -0.71 0.00; Al 3.06 -0.71 0.00; Ti 1.53 -1.63 -2.26; Ti -1.53 -1.63 -2.26; Ti 1.53 -1.63 2.26; Ti -1.53 -1.63 2.26"}, "path": {"about": "Energies here are r²SCAN's with the quicker settings, over form A, which is the lowest with the final ones. These hops can be repeated without end, and each round advances the guest by 3.05 Å along [1 0 0] on average.", "forms": {"A": {"energy, eV": 0.0, "form": "The guest lies off the sites, 1.76 Å from the nearest."}}, "hops": [{"from": "A", "to": "A", "in which": "the guest moves 3.05 Å", "top, eV": 0.62}]}, "run_times": ["r²SCAN relaxation of the perfect supercell, in our DFT code (128 atoms): 74 s on 16 vCPUs (AMD EPYC).", "r²SCAN single points at the full cutoff, on the fine mesh with a search for lower electronic states, and on the coarse mesh, in our DFT code, 4 runs (128 to 129 atoms): 404 to 730 s each on 32 vCPUs (AMD EPYC, Intel Xeon).", "single points in PBEsol, RPBE, optB86b-vdW, in our DFT code, 2 runs (128 to 129 atoms): 131 to 707 s each on 8 vCPUs (AMD EPYC).", "relaxations of a reference crystal or molecule in each functional, in our DFT code, 10 runs (1 to 8 atoms): 5 to 40 s each on 8 vCPUs (AMD EPYC).", "a search for forms and paths with the learned potential PET-OMat-S 1.0, which only proposes structures (129 atoms): 595 s on 8 vCPUs (AMD EPYC).", "a stretch of the search for the lowest path, which is many r²SCAN relaxations and elastic bands, in our DFT code, 3 runs (129 atoms): 3 to 3,823 s each on 16 vCPUs (AMD EPYC).", "single points in HSE06, in our DFT code (129 atoms): 50 s on one H200."]}